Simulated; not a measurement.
{"formula": "AuAsTeO6", "space_group": "P-31c", "property": "orbital make-up of the electronic states", "method": {"name": "r²SCAN, with Löwdin's projections of the states", "program": "our DFT code", "known_error": "In our tests on 61 crystals, our DFT code and VASP agreed within 0.05 eV on a centre and 1 point on a share nine times in ten, but another choice of orbitals often changes a share by 10 to 60% of itself, and typically moves a centre by 0.1 eV, or by 0.3 for an early metal's d and 0.7 for a metal's p."}, "notes": ["Our DFT code projects the states on free atoms' orbitals, made orthogonal by Löwdin's method, and our own script averages over energy, so counts and shares are approximate.", "A shell's centre is the mean energy of the middle 80% of its filled states, over all its element's atoms, and its marks are the means around their 10% and 90% points. Its count includes its share of the bonds, so a formally empty shell has one too.", "What a shell has below the lowest energy that is counted, as in the 2s bands of N, O and F, is left out, so its count can be short.", "Energies are from the Fermi level, and states are counted down to −12 eV, or −17 for As 4s and Te 5s. A shell may have gaps between its marks, so its centre is a mean and needn't be a level. Weight in a distant band can pull a mark far out, and the centre too.", "Densities of states are of both spins, and are converged to about 5%, except beside narrow peaks and in dips. Those at the Fermi level are averaged over about 0.1 eV, so beside a steep edge they take in its tail.", "The rest of the states lies in shells that aren't named, such as most elements' outer s, or in no orbital, as between the atoms. Most metals' empty p shells aren't projected on, so their neighbours' counts and shares take in part of that weight.", "These states are calculated without spin–orbit coupling, which would split Au 5d and Te 5p."], "caution": "The crystal's structure or ground state is in some doubt; see the notes after the results.", "structure": {"cell": {"a": 5.04, "c": 10.705}, "sites": [["Au", "2b", 0, 0, 0], ["As", "2c", "1/3", "2/3", 0.25], ["Te", "2d", "2/3", "1/3", 0.25], ["O", "12i", 0.0136, 0.3844, 0.1513]], "relaxed_in": "r²SCAN", "starting_structure": "a guess, made by putting other elements into a known structure and scaling its cell"}, "values": {"filled_shells": {"Au 5d": {"electrons_per_atom": 9.8, "centre_eV": -1.21, "lower_mark_eV": -3.1, "upper_mark_eV": -0.3}, "As 4s": {"electrons_per_atom": 0.7, "centre_eV": -11.66, "lower_mark_eV": -13.6, "upper_mark_eV": -8.8}, "As 4p": {"electrons_per_atom": 1.2, "centre_eV": -7.45, "lower_mark_eV": -8.7, "upper_mark_eV": -5.5}, "Te 5s": {"electrons_per_atom": 0.8, "centre_eV": -11.87, "lower_mark_eV": -13.6, "upper_mark_eV": -8.5}, "Te 5p": {"electrons_per_atom": 1.3, "centre_eV": -7.44, "lower_mark_eV": -8.7, "upper_mark_eV": -5.1}, "O 2p": {"electrons_per_atom": 4.8, "centre_eV": -4.7, "lower_mark_eV": -8.0, "upper_mark_eV": -2.8}}, "states_at_the_fermi_level_per_eV_per_atom": null, "mean_states_per_eV_per_atom_in_ranges_from_the_fermi_level": {"−1.5 to 0 eV": 0.72, "−0.3 to 0 eV": 0.54, "0 to 0.3 eV": 0.016, "0 to 1.5 eV": 0.032}, "shares_at_the_fermi_level_percent": {"Au 5d": 70, "O 2p": 25, "Te 5s": 1, "the rest": 4}, "states_at_the_fermi_level_per_eV_per_atom_of_its_element": null}, "ground_state": {"method": "r²SCAN", "program": "our DFT code", "energy_above_hull_meV_per_atom": 132, "magnetic_order": "none"}, "notes_on_the_results": {"notes": ["No value is given for the states at the Fermi level, since the states vary too steeply with energy there for an average to describe them.", "Within 1.5 eV of the Fermi level the density of states, per eV and atom and averaged over about 0.1 eV, is highest (1.94) at −1.45 eV. It stays above half of that from −1.53 to −1.18 eV, which reaches beyond those 1.5 eV. Unaveraged, it is under 0.002, as in a gap or a very light band, from about −1.14 to −0.79 eV.", "The remaining notes are on the crystal's structure and ground state.", "The ground state's bands, in r²SCAN, touch or overlap only slightly, and that functional can close a real gap."]}, "run_times": {"this_property": ["Our DFT code, r²SCAN single point with density of states (18 atoms, 256 k-points, 1,350-point k-mesh for the density of states): 18 s on 16 vCPUs (AMD EPYC)."]}}